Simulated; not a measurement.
{"material": "Fm-3m BaTe(100) on Pnma NdBO₃(101)", "family": "junctions of semiconductors and insulators", "design": {"substrate": "NdBO3", "film": "BaTe", "fit": 1}, "method": "One abrupt interface between two stoichiometric slabs in vacuum, at 0 K, with the film strained to the substrate. Indices are on the axes of each space group's standard setting. Each crystal was relaxed beforehand in r²SCAN+rVV10 in VASP. The learned potential PET-MAD ranked its faces and endings, and with D3 chose the arrangement, and but for magnetic metals and some other magnets set the film's thinning and inner displacements and each slab's far face, which DFT holds as they are. r²SCAN+rVV10 in our DFT code (PAW, 480 eV, dipole correction) relaxed up to 6 Å on each side of the interface, and the same atoms of each slab alone, for up to three pairs of endings. The values are those of the pair with the highest work of separation less the cost of its two cuts, which is the potential's less what the bare slabs gain in DFT. Band edges are those of the unstrained bulk crystals in HSE06, plus any spin–orbit shift from r²SCAN in VASP, lined up by the atoms' potentials in each slab's middle, and followed to the interface along any field there.", "check_against_measurements": {"summary": "The valence offsets were compared with published measurements on 103 pairs, whatever face was measured, and the conduction offsets on 40, many of them derived from measured gaps. They were 0.91 and 0.93 eV off (root mean square). Half of the valence offsets were within 0.38 eV, but 19 missed by over 1 eV, and the worst by 3.9 eV. Sorted afterwards, those with a face that is said to be made neutral by a partly filled plane, or with a warning of a field, did no better than predicting no change, and those with a gap of over 6 eV were about 1.2 eV off. The work and the dipole are unchecked. About a fifth of the library was added after this comparison: most of its magnets, ordered alloys and semimetals, every crystal of over 24 atoms, and those with Pr, Nd or a noble gas.", "properties": {"valence offset": {"bar": "missed, with a mean error in a change of 0.92 eV, against a bar of 0.35 and 1.76 for predicting no change", "least_change_taken_as_resolved": "0.95 eV"}, "conduction offset": {"bar": "missed, with a mean error in a change of 0.70 eV, against a bar of 0.35 and 1.42 for predicting no change", "least_change_taken_as_resolved": "0.95 eV"}}}, "known_limit": "Our DFT code often warns that a k-mesh, which is shifted off Γ, lacks the crystal's symmetry. For 107 bulk crystals with that warning, the HSE06 gaps were within 0.1 eV of VASP's. Its effect on the slabs is untested.", "warnings": ["The 4f electrons of Nd are held in the core, as for a trivalent atom, by pslibrary's PAW files with an added f projector that was set by agreement with VASP.", "In real NdBO₃, 4f levels can lie inside this gap, which may then be narrower by half an eV or more, and neither code has them.", "Nothing tests how far the two crystals would react in time, or whether this interface could be grown. Other faces, endings or oxygen contents can give very different values."], "substrate": {"formula": "NdBO3", "space_group": "Pnma", "lattice_lengths_A": [5.695, 5.04, 8.076], "face": "(101)", "cells_in_the_ending": 1, "outer_planes_before_relaxing": "O₂, NdB at 0.4 Å, NdO₂ at 0.9 Å, BO at 1.2 Å", "on_the_relaxed_bare_face": "each element's outermost atom lies at a depth of 0.0 Å for O, 0.3 Å for B and 0.5 Å for Nd", "hse06_gap_eV": 6.42, "r2scan_rvv10_gap_without_spin_orbit_coupling_eV": 5.26, "spin_orbit_coupling_included": true, "bare_ionisation_energy_eV": 6.78, "bare_electron_affinity_eV": 0.36}, "film": {"formula": "BaTe", "space_group": "Fm-3m", "lattice_lengths_A": [7.02, 7.02, 7.02], "face": "(100)", "cells_in_the_ending": 1, "outer_planes_before_relaxing": "BaTe, BaTe at 3.5 Å", "on_the_relaxed_bare_face": "each element's outermost atom lies at a depth of 0.0 Å for Te and 0.1 Å for Ba", "note": "The lattice lengths are the unstrained crystal's, and the bare levels the strained film's.", "hse06_gap_eV": 2.04, "r2scan_rvv10_gap_without_spin_orbit_coupling_eV": 1.92, "spin_orbit_coupling_included": true, "bare_ionisation_energy_eV": 4.58, "bare_electron_affinity_eV": 2.54}, "fit": "2 cells of BaTe(100) on 1 of NdBO₃(101), with [011] along [010], in 49.8 Å² and 104 atoms; the film is strained by +1.5% and −0.5% in the plane and +0.1% along its normal", "values": {"valence_offset_eV": 2.78, "conduction_offset_eV": -1.6, "work_of_separation_J_per_m2": 1.12, "shortest_distance_across_A": 2.78, "interface_dipole_eV": 0.58, "alignment": "straddling (type I), with the lower conduction edge in BaTe and the higher valence edge in BaTe"}, "standard_errors": {}, "definitions": {"valence_offset_eV": "The film's valence edge less the substrate's.", "conduction_offset_eV": "The film's conduction edge less the substrate's.", "work_of_separation_J_per_m2": "The energy to part the interface into two relaxed slabs, with the film still strained.", "shortest_distance_across_A": "The shortest distance between an atom of the substrate and one of the film.", "interface_dipole_eV": "How far joining raises the film's levels against the substrate's, from where a common vacuum level puts them."}, "search": ["the learned potential PET-MAD, with D3's dispersion, relaxed 32 placings, and has a work of separation of 1.05 J/m² for this one", "NdBO₃ ends, before relaxing and in one cell of its face, in O₂, NdB at 0.4 Å, NdO₂ at 0.9 Å, BO at 1.2 Å", "BaTe ends, before relaxing and in one cell of its face, in BaTe, BaTe at 3.5 Å", "the potential has no spin, and was given La in place of Nd"], "other_endings": [], "bonding": "shortest distance across 2.78 Å (Ba–O, the film's atom first); contacts within 1.17 times their covalent radii and 0.7 Å of both atoms' shortest: Ba–O 8.0 per nm² at 2.78 Å, Ba–B 2.0 per nm² at 3.02 Å, Te–Nd 4.0 per nm² at 3.08–3.33 Å", "structure": {"cell_A": [[5.04, 0.0, 0.0], [0.0, 9.882, 0.0], [0.0, 0.0, 51.2]], "symbols": "O O Nd B O O Nd O B O O B O Nd O O B Nd O O O O Nd B O O Nd O B O O B O Nd O O B Nd O O O O Nd B O O Nd O B O O B O Nd O O B Nd O O O O Nd B O O Nd O B O O B O Nd O O B Nd O O Ba Te Ba Te Ba Te Ba Te Ba Te Ba Te Ba Te Ba Te Ba Te Ba Te Ba Te Ba Te", "substrate_atoms": 80, "positions_from_the_learned_potential_A": [[4.99, 9.72, 6.62], [2.56, 9.73, 6.63], [1.26, 1.92, 7.14], [3.78, 0.34, 7.0], [0.08, 4.06, 7.48], [2.43, 4.04, 7.51], [1.26, 8.1, 7.77], [3.78, 1.48, 7.8], [1.26, 4.67, 7.78], [3.78, 7.42, 8.3], [1.26, 5.84, 8.53], [3.78, 8.42, 9.24], [1.26, 1.74, 9.45], [3.78, 5.14, 9.23], [4.96, 8.97, 9.66], [2.6, 8.98, 9.67], [1.26, 2.94, 10.14], [3.78, 1.34, 10.23], [0.08, 3.48, 10.55], [2.44, 3.48, 10.56], [4.96, 6.39, 11.36], [2.6, 6.39, 11.36], [1.26, 8.48, 11.72], [3.78, 6.93, 11.8], [0.08, 0.84, 12.26], [2.44, 0.84, 12.26], [1.26, 4.67, 12.55], [3.78, 8.09, 12.56], [1.26, 1.42, 12.64], [3.78, 4.05, 13.2], [1.26, 2.48, 13.51], [3.78, 5.11, 14.07], [1.26, 8.33, 14.14], [3.78, 1.86, 14.16], [4.96, 5.69, 14.45], [2.6, 5.69, 14.45], [1.26, 9.5, 14.85], [3.78, 7.92, 14.95], [0.08, 0.17, 15.27], [2.44, 0.17, 15.27], [4.96, 3.08, 16.09], [2.6, 3.08, 16.09], [1.26, 5.21, 16.41], [3.78, 3.63, 16.51], [0.08, 7.44, 16.91], [2.44, 7.44, 16.91], [1.26, 1.39, 17.2], [3.78, 4.8, 17.22], [1.26, 8.02, 17.3], [3.78, 0.77, 17.86], [1.26, 9.08, 18.16], [3.78, 1.83, 18.72], [1.26, 5.04, 18.8], [3.78, 8.46, 18.81], [4.96, 2.41, 19.1], [2.6, 2.41, 19.1], [1.26, 6.19, 19.57], [3.78, 4.65, 19.65], [0.09, 6.73, 20.02], [2.44, 6.73, 20.02], [4.96, 9.62, 20.84], [2.6, 9.63, 20.84], [1.26, 1.92, 21.08], [3.78, 0.31, 21.21], [0.08, 4.17, 21.71], [2.44, 4.16, 21.72], [1.26, 7.97, 22.11], [3.78, 1.53, 21.83], [1.26, 4.72, 22.14], [3.78, 7.32, 22.78], [1.26, 5.71, 23.09], [3.78, 8.34, 23.72], [1.26, 1.64, 23.52], [3.78, 5.09, 23.65], [4.97, 8.91, 24.09], [2.6, 8.92, 24.09], [1.26, 2.81, 24.24], [3.79, 1.27, 24.22], [0.08, 3.33, 24.66], [2.45, 3.33, 24.67], [3.79, 1.17, 44.5], [1.27, 3.64, 44.58], [1.27, 3.64, 41.1], [3.79, 1.17, 41.08], [3.79, 1.17, 37.58], [1.27, 3.64, 37.58], [1.27, 3.64, 34.07], [3.79, 1.17, 34.07], [3.79, 1.12, 30.66], [1.27, 3.66, 30.61], [1.27, 3.7, 27.14], [3.78, 1.1, 27.33], [3.79, 6.11, 44.5], [1.27, 8.58, 44.58], [1.27, 8.59, 41.1], [3.79, 6.12, 41.08], [3.79, 6.11, 37.58], [1.27, 8.58, 37.58], [1.27, 8.58, 34.07], [3.79, 6.11, 34.07], [3.79, 6.17, 30.51], [1.27, 8.56, 30.52], [1.27, 8.59, 26.52], [3.78, 6.16, 26.88]], "relaxed_positions_A": [[4.99, 9.72, 6.62], [2.56, 9.73, 6.63], [1.26, 1.92, 7.14], [3.78, 0.34, 7.0], [0.08, 4.06, 7.48], [2.43, 4.04, 7.51], [1.26, 8.1, 7.77], [3.78, 1.48, 7.8], [1.26, 4.67, 7.78], [3.78, 7.42, 8.3], [1.26, 5.84, 8.53], [3.78, 8.42, 9.24], [1.26, 1.74, 9.45], [3.78, 5.14, 9.23], [4.96, 8.97, 9.66], [2.6, 8.98, 9.67], [1.26, 2.94, 10.14], [3.78, 1.34, 10.23], [0.08, 3.48, 10.55], [2.44, 3.48, 10.56], [4.96, 6.39, 11.36], [2.6, 6.39, 11.36], [1.26, 8.48, 11.72], [3.78, 6.93, 11.8], [0.08, 0.84, 12.26], [2.44, 0.84, 12.26], [1.26, 4.67, 12.55], [3.78, 8.09, 12.56], [1.26, 1.42, 12.64], [3.78, 4.05, 13.2], [1.26, 2.48, 13.51], [3.78, 5.11, 14.07], [1.26, 8.33, 14.14], [3.78, 1.86, 14.16], [4.96, 5.69, 14.45], [2.6, 5.69, 14.45], [1.26, 9.5, 14.85], [3.78, 7.92, 14.95], [0.08, 0.17, 15.27], [2.44, 0.17, 15.27], [4.96, 3.08, 16.09], [2.6, 3.08, 16.09], [1.26, 5.21, 16.41], [3.78, 3.63, 16.51], [0.08, 7.44, 16.91], [2.44, 7.44, 16.91], [1.26, 1.39, 17.2], [3.78, 4.8, 17.22], [1.26, 8.02, 17.3], [3.78, 0.77, 17.86], [1.26, 9.08, 18.16], [3.78, 1.83, 18.72], [1.26, 5.04, 18.8], [3.78, 8.46, 18.81], [4.96, 2.41, 19.1], [2.6, 2.41, 19.1], [1.26, 6.21, 19.53], [3.78, 4.66, 19.61], [0.08, 6.75, 19.95], [2.44, 6.75, 19.95], [4.97, 9.63, 20.78], [2.59, 9.63, 20.78], [1.26, 1.91, 21.02], [3.78, 0.33, 21.14], [0.08, 4.16, 21.59], [2.44, 4.16, 21.59], [1.26, 7.99, 22.03], [3.78, 1.56, 21.74], [1.26, 4.73, 22.01], [3.78, 7.29, 22.68], [1.26, 5.74, 22.93], [3.78, 8.34, 23.56], [1.26, 1.59, 23.4], [3.78, 5.05, 23.48], [4.96, 8.95, 23.9], [2.6, 8.95, 23.9], [1.26, 2.79, 24.08], [3.78, 1.28, 24.07], [0.07, 3.32, 24.47], [2.45, 3.32, 24.47], [3.79, 1.19, 44.32], [1.27, 3.66, 44.4], [1.27, 3.66, 40.93], [3.79, 1.19, 40.91], [3.78, 1.19, 37.41], [1.26, 3.66, 37.41], [1.26, 3.66, 33.89], [3.78, 1.19, 33.89], [3.78, 1.14, 30.49], [1.26, 3.68, 30.41], [1.26, 3.71, 26.96], [3.78, 1.1, 27.15], [3.79, 6.13, 44.32], [1.27, 8.6, 44.4], [1.27, 8.61, 40.93], [3.79, 6.14, 40.91], [3.78, 6.13, 37.41], [1.26, 8.6, 37.41], [1.26, 8.6, 33.89], [3.78, 6.13, 33.89], [3.78, 6.18, 30.34], [1.26, 8.58, 30.3], [1.26, 8.6, 26.31], [3.78, 6.16, 26.62]], "largest_force_eV_per_A": 0.067}, "run_times": ["structure search with the learned potential PET-MAD and D3 (104 atoms): 272 s on 16 vCPUs (AMD EPYC).", "r²SCAN+rVV10 potentials and edges of a bulk crystal in our DFT code, 2 runs (2 to 20 atoms): 9 to 11 s each on 16 vCPUs (AMD EPYC, Intel Xeon).", "HSE06 band edges of a bulk crystal in our DFT code (20 atoms): 146 s on 16 vCPUs (AMD EPYC).", "HSE06 band edges of a bulk crystal in our DFT code (2 atoms): 9 s on 16 vCPUs (AMD EPYC).", "r²SCAN+rVV10 relaxation of a slab in our DFT code, 3 runs (24 to 104 atoms): 16 to 223 s each on 16 vCPUs (AMD EPYC).", "r²SCAN+rVV10 single point of a slab in our DFT code, 3 runs (24 to 104 atoms): 11 to 54 s each on 16 vCPUs (AMD EPYC, Intel Xeon)."]}